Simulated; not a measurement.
{"material": "Pm-3m SrMg(110) on P4mm PbTiO₃(100)", "family": "metals on semiconductors and insulators", "design": {"substrate": "PbTiO3", "film": "SrMg", "fit": 1}, "method": "One abrupt interface between two stoichiometric slabs in vacuum, at 0 K, with the film strained to the substrate. Indices are on the axes of each space group's standard setting. Each crystal was relaxed beforehand in r²SCAN+rVV10 in VASP. The learned potential PET-MAD ranked its faces and endings, and with D3 chose the arrangement, and but for magnetic metals and some other magnets set the film's thinning and inner displacements and each slab's far face, which DFT holds as they are. r²SCAN+rVV10 in our DFT code (PAW, 480 eV, dipole correction) relaxed up to 6 Å on each side of the interface, and the same atoms of each slab alone, for up to three pairs of endings. The values are those of the pair with the highest work of separation less the cost of its two cuts, which is the potential's less what the bare slabs gain in DFT. Band edges are those of the unstrained bulk crystals in HSE06, plus any spin–orbit shift from r²SCAN in VASP, lined up by the atoms' potentials in each slab's middle, and followed to the interface along any field there.", "check_against_measurements": {"summary": "The barriers were compared with published measurements on 249 pairs, whatever face was measured and with a pair's two barriers related by its measured gap, and were 0.45 eV off for electrons and 0.53 for holes (root mean square), with the largest misses on wide gaps. Their differences between two substrates under one metal beat predicting none, though for electrons only narrowly without the gaps of over 5 eV, but those between two metals on one substrate didn't: they were 0.44 eV off against 0.38, though 70% of those measured at 0.2 eV or more had the right sign. The works were compared with those of 62 pairs, mostly from liquid drops on ceramics or glass and then raised by 28% (the median by which the solid metals' calculated surface energies exceed their liquids' measured surface tensions), and were 0.76 J/m² too high on average, most of all on nitrides, SiC and diamond, and their differences were worse than predicting none (1.04 against 0.54 J/m²). The dipole is unchecked. Where two metals' barriers were calculated to differ by 0.65 eV or more, the measured difference was typically a third of that, so a ranking of metals is the calculation's, and may not hold in real contacts. The 25 electron barriers that were calculated at 0.6 eV or less, with 1.5 eV or more for holes, were 0.5 eV too low on average. About a fifth of the library was added after this comparison: most of its magnets, ordered alloys and semimetals, every crystal of over 24 atoms, and those with Pr, Nd or a noble gas. Eleven electron barriers with those metals, seven of them Cr's, were then 0.77 eV off, or 0.43 without Cr on BN, which was 2.2 eV too low. Three more were stopped unfinished.", "properties": {"electron barrier": {"bar": "missed, with an error in a change of substrate of 0.63 eV, against a bar of 0.40 and 1.31 for predicting no change", "least_change_taken_as_resolved": "0.65 eV"}, "hole barrier": {"bar": "missed, with an error in a change of substrate of 0.80 eV, against a bar of 0.40 and 1.71 for predicting no change", "least_change_taken_as_resolved": "0.8 eV"}}, "failed": {"a barrier's change between two metals on one substrate": "an error of 0.44 eV, against a bar of 0.40 and 0.38 for predicting no change", "work of separation": "an error in a change of 1.04 J/m², against a bar of 0.45 and 0.54 for predicting no change"}}, "known_limit": "Against measurements of liquid metals on crystals with a gap, this method's works of separation did worse than predicting no change. They are those of ideal, clean faces, and can be many times the measured ones, above all on diamond, SiC and nitrides.", "warnings": ["Nothing tests how far the two crystals would react in time, or whether this interface could be grown. Other faces, endings or oxygen contents can give very different values."], "caution": "Some of these results are doubtful; see the notes after them.", "substrate": {"formula": "PbTiO3", "space_group": "P4mm", "lattice_lengths_A": [3.895, 3.895, 4.133], "face": "(100)", "cells_in_the_ending": 1, "outer_planes_before_relaxing": "TiO₂, PbO at 1.9 Å", "on_the_relaxed_bare_face": "each element's outermost atom lies at a depth of 0.0 Å for O, 0.2 Å for Ti and 1.8 Å for Pb", "hse06_gap_eV": 2.86, "r2scan_rvv10_gap_without_spin_orbit_coupling_eV": 2.0, "spin_orbit_coupling_included": true, "bare_ionisation_energy_eV": 6.12, "bare_electron_affinity_eV": 3.27}, "film": {"formula": "SrMg", "space_group": "Pm-3m", "lattice_lengths_A": [4.179, 4.179, 4.179], "face": "(110)", "cells_in_the_ending": 1, "outer_planes_before_relaxing": "SrMg, SrMg at 3.0 Å", "on_the_relaxed_bare_face": "each element's outermost atom lies at a depth of 0.0 Å for Sr and 0.3 Å for Mg", "note": "The lattice lengths are the unstrained crystal's, and the bare levels the strained film's.", "bare_work_function_eV": 2.95}, "fit": "2 cells of SrMg(110) on 3 of PbTiO₃(100), with [001] along [001], in 48.3 Å² and 91 atoms; the film is strained by −1.1% and −1.1% in the plane and +0.3% along its normal", "values": {"electron_barrier_eV": 0.2, "hole_barrier_eV": 2.66, "work_of_separation_J_per_m2": 1.92, "shortest_distance_across_A": 2.03, "interface_dipole_eV": -0.51}, "standard_errors": {"electron_barrier_eV": 0.2, "hole_barrier_eV": 0.2, "interface_dipole_eV": 0.2}, "definitions": {"electron_barrier_eV": "The substrate's conduction edge less the Fermi level.", "hole_barrier_eV": "The Fermi level less the substrate's valence edge.", "work_of_separation_J_per_m2": "The energy to part the interface into two relaxed slabs, with the film still strained.", "shortest_distance_across_A": "The shortest distance between an atom of the substrate and one of the film.", "interface_dipole_eV": "How far joining raises the film's levels against the substrate's, from where a common vacuum level puts them.", "standard_errors": "Rough allowances for tied endings, a field in a slab, charge in r²SCAN's bands or a semimetal's gap on the k-mesh. They aren't statistical, and leave out the method's own error."}, "search": ["the learned potential PET-MAD, with D3's dispersion, relaxed 32 placings of 2 pairs of endings, and has a work of separation of 1.82 J/m² for this one", "PbTiO₃ ends, before relaxing and in one cell of its face, in TiO₂, PbO at 1.9 Å", "SrMg ends, before relaxing and in one cell of its face, in SrMg, SrMg at 3.0 Å"], "other_endings": ["in the same DFT with PbTiO₃ ending in PbO, TiO₂ at 1.9 Å, which ranks 1.06 J/m² behind: electron barrier 0.38 eV, hole barrier 2.48 eV, dipole +0.31 eV and work of separation 0.87 J/m², with a bare ionisation energy of 5.13 eV for PbTiO₃ and Sr–O nearest across (its joined cell's furthest atom, of Mg, moved 0.61 Å; less sure, for charge in r²SCAN's own bands and a slab that may have changed form)"], "bonding": "shortest distance across 2.03 Å (Mg–O, the film's atom first); contacts within 1.17 times their covalent radii and 0.7 Å of both atoms' shortest: Mg–O 2.1 per nm² at 2.03 Å, Sr–O 16.6 per nm² at 2.45–2.62 Å, Mg–Ti 2.1 per nm² at 3.42 Å", "structure": {"cell_A": [[0.0, 4.133, 0.0], [-11.686, 0.0, 0.0], [0.0, 0.0, 43.2]], "symbols": "Pb O Ti O O Pb O Ti O O Pb O Ti O O Pb O Ti O O Pb O Ti O O Pb O Ti O O Pb O Ti O O Pb O Ti O O Pb O Ti O O Pb O Ti O O Pb O Ti O O Pb O Ti O O Pb O Ti O O Pb O Ti O O Pb O Ti O O Sr Mg Sr Mg Sr Mg Sr Mg Sr Mg Sr Mg Sr Mg Sr Mg", "substrate_atoms": 75, "positions_from_the_learned_potential_A": [[-7.78, 3.96, 7.15], [-5.85, 2.58, 7.14], [-5.84, 2.21, 8.99], [-5.85, 0.44, 9.0], [-7.79, 2.58, 9.02], [-7.78, 4.12, 11.01], [-5.85, 2.56, 10.99], [-5.84, 2.23, 12.92], [-5.84, 0.44, 12.92], [-7.79, 2.54, 12.92], [-7.79, 0.02, 14.87], [-5.84, 2.54, 14.87], [-5.84, 2.23, 16.82], [-5.84, 0.44, 16.82], [-7.79, 2.54, 16.82], [-7.79, 0.02, 18.77], [-5.84, 2.54, 18.77], [-5.85, 2.25, 20.68], [-5.84, 0.45, 20.76], [-7.79, 2.55, 20.73], [-7.78, 0.1, 22.59], [-5.87, 2.56, 22.66], [-5.88, 2.24, 24.51], [-5.83, 0.44, 24.63], [-7.79, 2.49, 24.92], [-3.89, 3.96, 7.15], [-1.95, 2.58, 7.14], [-1.94, 2.21, 8.99], [-1.95, 0.44, 9.0], [-3.9, 2.58, 9.02], [-3.89, 4.12, 11.01], [-1.95, 2.56, 10.99], [-1.95, 2.23, 12.92], [-1.95, 0.44, 12.92], [-3.9, 2.54, 12.92], [-3.9, 0.02, 14.87], [-1.95, 2.54, 14.87], [-1.95, 2.23, 16.82], [-1.95, 0.44, 16.82], [-3.9, 2.54, 16.82], [-3.9, 0.02, 18.77], [-1.95, 2.54, 18.77], [-1.96, 2.25, 20.71], [-1.94, 0.45, 20.78], [-3.89, 2.56, 20.76], [-3.87, 0.05, 22.61], [-1.96, 2.57, 22.73], [-1.98, 2.26, 24.68], [-1.97, 0.45, 24.84], [-3.96, 2.46, 24.9], [-11.68, 3.96, 7.15], [-9.74, 2.58, 7.14], [-9.73, 2.21, 8.99], [-9.74, 0.44, 9.0], [-0.0, 2.58, 9.02], [-11.68, 4.12, 11.01], [-9.74, 2.56, 10.99], [-9.74, 2.23, 12.92], [-9.74, 0.44, 12.92], [0.0, 2.54, 12.92], [0.0, 0.02, 14.87], [-9.74, 2.54, 14.87], [-9.74, 2.23, 16.82], [-9.74, 0.44, 16.82], [0.0, 2.54, 16.82], [0.0, 0.02, 18.77], [-9.74, 2.54, 18.77], [-9.73, 2.24, 20.67], [-9.74, 0.45, 20.75], [-0.0, 2.55, 20.77], [-0.05, 0.03, 22.59], [-9.69, 2.55, 22.65], [-9.68, 2.25, 24.48], [-9.72, 0.44, 24.62], [-11.62, 2.45, 24.84], [-7.02, 0.42, 36.06], [-9.95, 2.49, 35.82], [-9.94, 0.42, 33.02], [-7.01, 2.48, 33.14], [-7.16, 0.46, 29.95], [-10.13, 2.48, 29.13], [-11.5, 0.33, 26.3], [-7.74, 2.62, 26.96], [-1.18, 0.42, 36.06], [-4.1, 2.49, 35.82], [-4.1, 0.42, 33.02], [-1.17, 2.48, 33.14], [-1.11, 0.4, 30.42], [-4.15, 2.49, 29.96], [-4.12, 0.32, 26.44], [-1.84, 2.44, 28.01]], "relaxed_positions_A": [[-7.78, 3.96, 7.15], [-5.85, 2.58, 7.14], [-5.84, 2.21, 8.99], [-5.85, 0.44, 9.0], [-7.79, 2.58, 9.02], [-7.78, 4.12, 11.01], [-5.85, 2.56, 10.99], [-5.84, 2.23, 12.92], [-5.84, 0.44, 12.92], [-7.79, 2.54, 12.92], [-7.79, 0.02, 14.87], [-5.84, 2.54, 14.87], [-5.84, 2.23, 16.82], [-5.84, 0.44, 16.82], [-7.79, 2.54, 16.82], [-7.79, 0.02, 18.77], [-5.84, 2.54, 18.77], [-5.85, 2.25, 20.69], [-5.83, 0.45, 20.76], [-7.79, 2.56, 20.75], [-7.79, 0.06, 22.65], [-5.86, 2.56, 22.69], [-5.87, 2.22, 24.54], [-5.82, 0.43, 24.68], [-7.79, 2.49, 24.86], [-3.89, 3.96, 7.15], [-1.95, 2.58, 7.14], [-1.94, 2.21, 8.99], [-1.95, 0.44, 9.0], [-3.9, 2.58, 9.02], [-3.89, 4.12, 11.01], [-1.95, 2.56, 10.99], [-1.95, 2.23, 12.92], [-1.95, 0.44, 12.92], [-3.9, 2.54, 12.92], [-3.9, 0.02, 14.87], [-1.95, 2.54, 14.87], [-1.95, 2.23, 16.82], [-1.95, 0.44, 16.82], [-3.9, 2.54, 16.82], [-3.9, 0.02, 18.77], [-1.95, 2.54, 18.77], [-1.95, 2.26, 20.71], [-1.95, 0.45, 20.79], [-3.9, 2.56, 20.77], [-3.89, 0.06, 22.57], [-1.96, 2.57, 22.75], [-1.98, 2.25, 24.67], [-1.97, 0.44, 24.9], [-3.94, 2.44, 24.94], [-11.68, 3.96, 7.15], [-9.74, 2.58, 7.14], [-9.73, 2.21, 8.99], [-9.74, 0.44, 9.0], [-0.0, 2.58, 9.02], [-11.68, 4.12, 11.01], [-9.74, 2.56, 10.99], [-9.74, 2.23, 12.92], [-9.74, 0.44, 12.92], [0.0, 2.54, 12.92], [0.0, 0.02, 14.87], [-9.74, 2.54, 14.87], [-9.74, 2.23, 16.82], [-9.74, 0.44, 16.82], [0.0, 2.54, 16.82], [0.0, 0.02, 18.77], [-9.74, 2.54, 18.77], [-9.73, 2.25, 20.69], [-9.75, 0.45, 20.76], [-0.0, 2.56, 20.78], [-0.03, 0.04, 22.57], [-9.71, 2.56, 22.67], [-9.71, 2.22, 24.51], [-9.75, 0.42, 24.64], [-11.65, 2.43, 24.88], [-6.96, 0.42, 36.09], [-9.89, 2.49, 35.85], [-9.88, 0.42, 33.05], [-6.95, 2.48, 33.17], [-7.16, 0.48, 29.94], [-10.12, 2.47, 29.12], [-11.51, 0.3, 26.35], [-7.82, 2.68, 26.88], [-1.12, 0.42, 36.09], [-4.04, 2.49, 35.85], [-4.04, 0.42, 33.05], [-1.11, 2.48, 33.17], [-1.0, 0.39, 30.48], [-4.12, 2.5, 29.97], [-4.07, 0.3, 26.44], [-1.83, 2.42, 28.09]], "largest_force_eV_per_A": 0.043}, "notes_on_the_results": {"warnings": ["The Fermi level has reached r²SCAN's own conduction band, whose carriers hold it back, so the barriers are less sure. The edges are read just behind the relaxed atoms.", "The joined cell has rearranged, moving an atom of Sr in SrMg by 1.8 Å, and another search could end elsewhere.", "In the joined cell, through much of the slab of SrMg, some distances between neighbours have changed by about 0.3 Å beyond any strain, so it may no longer have the structure that is named."]}, "run_times": ["structure search with the learned potential PET-MAD and D3 (91 atoms): 167 s on 16 vCPUs (Intel Xeon).", "r²SCAN+rVV10 potentials and edges of a bulk crystal in our DFT code (5 atoms): 4 s on 16 vCPUs (AMD EPYC).", "HSE06 band edges of a bulk crystal in our DFT code (5 atoms): 10 s on 16 vCPUs (AMD EPYC).", "r²SCAN+rVV10 relaxation of a slab in our DFT code, 4 runs (75 to 91 atoms): 48 to 215 s each on 16 vCPUs (AMD EPYC).", "r²SCAN+rVV10 single point of a slab in our DFT code, 4 runs (75 to 91 atoms): 66 to 254 s each on 16 vCPUs (AMD EPYC, Intel Xeon).", "r²SCAN+rVV10 relaxation of a slab in our DFT code (16 atoms): 33 s on 16 vCPUs (AMD EPYC).", "r²SCAN+rVV10 single point of a slab in our DFT code (16 atoms): 26 s on 16 vCPUs (AMD EPYC)."]}